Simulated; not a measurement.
{"property": "ideal tensile strength", "host": "GaN", "host_structure": "wurtzite", "load": "tension along [0 0 0 1]", "guest": "Mg on 1 of 8 Ga sites", "cell": "Ga7MgN8", "series": ["The ideal strength of wurtzite GaN in tension along [0 0 0 1], with a guest on 1 of 8 Ga sites", "The ideal strength of wurtzite GaN in tension along [0 0 0 1], by its share of Mg on Ga sites"], "definition": "The crystal is stretched along [0 0 0 1], which is z, with its atoms and the other five stresses relaxed. The x axis is along [2 -1 -1 0]. The guests form an ordered, neutral superlattice, whether or not so much would dissolve. Its planes of guests can set the peak, so a random solution's strength may be quite different. The ideal strength is the first peak of the true stress against the engineering strain, along a path that keeps the cell's periodicity and the symmetry that the load leaves. It is an upper bound for a crystal with no defects, and real ones usually fail far below it.", "method": "r²SCAN, PBEsol and RPBE each relaxed the crystal and followed its own path, in VASP 6.6.1 (a patched build), in a cell of 16 atoms with 576 k-points and Gaussian smearing of 0.1 eV. All values are from plane waves to 600 eV and the PAW datasets Ga_h, Mg and N_GW_new. Stresses were corrected for the basis's Pulay stress. An optimiser of ours relaxed whatever the load's symmetry leaves free, until what was left should change the stress by about 1% or 0.02 GPa, though a point, even the peak, can be some 6% high where the crystal is about to give way. The highest point was then nudged, within that symmetry, and relaxed again more tightly. A fall of under 2% or 0.1 GPa isn't counted as a peak. The peak is the highest calculated point, so its strain can be off by half a step, and its stress can be about 2% low. HSE06 is a single point at r²SCAN's peak, on 18 k-points. Its stress is the slope of its energy along that path, with r²SCAN's change to the finer mesh added, so it only estimates its own peak. The runs had no spin. With no load, the cell was also relaxed from a shake, which found nothing over 0.015 eV lower. It was then relaxed with each unlike bond of the guest pulled open by 1 Å, which found nothing over 0.01 eV lower. The pure host's path, on its own usual k-mesh, was tested near its highest stress, and further back if it was unstable there. The test took the phonons by finite displacements (Phonopy), at the 8 wavevectors of a supercell of 32 atoms with 81 k-points, and long waves in every direction from the elastic constants under that stress. It misses instabilities at other wavevectors, and any that has healed by that strain. Wavevectors are in the conventional cell's reciprocal vectors. Gaps are those on the k-mesh. There is no spin–orbit coupling, zero-point motion or temperature.", "known_errors": "Values of this sort haven't been checked against measurements. In a sample of cases, a finer k-mesh with less smearing moved most peaks by under 1%, but several metals' by up to 7%. Where a curve pauses, the mesh can also decide whether that pause counts as the first peak, and so change the value severalfold. Single points in a second code, our DFT code, on the same structures gave most peak stresses within 2%, and all over 1 GPa within 6%. Where PBEsol's peak was estimated in the same way as HSE06's, as a test, it missed that functional's own by 1% at the median, but by over 10% in a few cases. With free carriers the first slope is less certain than the peak. On the finer mesh with less smearing it rose by 6% with B in Si, though it didn't move with Si in AlN.", "doubts": ["Some of these results are doubtful; see the notes after them."], "peak_stress_GPa": {"r2SCAN": 32.3, "PBEsol": 31.4, "RPBE": 24.7, "HSE06": 33.0}, "agreement": "The methods span 8.3 GPa, or 27% of their mean size.", "strain_at_the_peak_percent": {"r2SCAN": 13.6, "PBEsol": 14.0, "RPBE": 12.5}, "how_the_path_ends": {"r2SCAN, PBEsol and RPBE": "The stress passes through a smooth peak."}, "earlier_instability": "Whether a distortion that the path forbids sets in earlier wasn't tested. In r²SCAN, in the pure host, no tested phonon or long wave is clearly unstable at a strain of 12.5%, where the stress is 99% of its highest.", "pure_host_peak_stress_on_the_same_k_points_GPa": {"r2SCAN": 34.6, "PBEsol": 33.5, "RPBE": 26.1}, "change_from_the_pure_host_percent": {"r2SCAN": -6.6, "PBEsol": -6.4, "RPBE": -5.3}, "agreement_on_the_change": "The methods agree on the sign. They span 1.3 percentage points, or 21% of their mean size.", "unstrained_crystal": {"space_group": "P3m1 (156)", "conventional_cell_to_which_the_indices_refer_as_a_mean_over_the_supercell": {"r2SCAN": {"a_ang": 3.204, "c_ang": 5.218, "gamma": 120.0}, "PBEsol": {"a_ang": 3.202, "c_ang": 5.22, "gamma": 120.0}, "RPBE": {"a_ang": 3.262, "c_ang": 5.314, "gamma": 120.0}}, "volume_that_the_guest_adds_good_to_about_1_r2SCAN_ang3": 2.8, "structure_r2SCAN": {"cell_ang": [[0.0, 0.0, 5.218], [6.407, 0.0, 0.0], [-3.204, 5.549, 0.0]], "atoms_ang": ["Ga 1.603 0.924 2.624", "N 0.000 1.850 2.057", "N 1.665 0.888 4.554", "Ga -1.591 4.630 -0.007", "Ga 0.000 3.701 2.624", "N -1.605 4.622 1.956", "N 0.000 3.773 4.554", "Ga 3.204 1.838 -0.007", "Ga 4.804 0.924 2.624", "N 3.204 1.854 1.956", "N 4.742 0.888 4.554", "Ga 1.591 4.630 -0.007", "Ga 3.204 3.699 2.601", "N 1.605 4.622 1.956", "N 3.204 3.699 4.569", "Mg 0.000 1.850 0.002"]}}, "path_r2SCAN": {"columns": ["strain_percent", "stress_GPa", "energy_meV_per_atom", "volume_change_percent", "strain_along_x_percent", "strain_along_y_percent", "the_Ga–N_bond_that_stretches_most_ang", "gap_eV"], "rows": ["0.0 | -0.03 | 0.0 | 0.0 | 0.0 | 0.0 | 1.968 | 0.0", "1.0 | 2.81 | 1.0 | 0.5 | -0.2 | -0.2 | 1.978 | 0.0", "2.5 | 7.17 | 6.3 | 1.3 | -0.6 | -0.6 | 1.995 | 0.0", "5.0 | 14.6 | 25.6 | 2.9 | -1.0 | -1.0 | 2.03 | 0.0", "7.5 | 21.7 | 57.6 | 4.6 | -1.3 | -1.3 | 2.077 | 0.0", "10.0 | 27.7 | 101.0 | 6.5 | -1.6 | -1.6 | 2.14 | 0.0", "12.5 | 31.9 | 153.2 | 8.6 | -1.7 | -1.7 | 2.231 | 0.0", "13.6 | 32.3 | 178.8 | 9.7 | -1.7 | -1.7 | 2.323 | 0.0", "15.0 | 31.7 | 209.1 | 11.2 | -1.7 | -1.7 | 2.42 | 0.0"]}, "path_PBEsol_strain_percent_and_stress_GPa": "0.0 -0.01; 1.0 2.67; 2.5 6.8; 5.0 13.8; 7.5 20.7; 10.0 26.5; 12.5 30.7; 14.0 31.4; 15.0 31.3; 15.6 30.5; 16.2 23.3", "path_RPBE_strain_percent_and_stress_GPa": "0.0 0.0; 1.0 2.46; 2.5 6.23; 5.0 12.4; 7.5 18.2; 10.0 22.7; 12.5 24.7; 13.8 24.5; 15.0 18.4", "at_the_highest_stress_r2SCAN": {"space_group": "P3m1 (156)", "stresses_xx_yy_zz_yz_xz_xy_GPa_tension_positive": [-0.04, -0.04, 32.3, 0.0, 0.0, 0.0], "bonds_in_the_cell_with_their_lengths_unstrained_and_here_ang": ["1 Ga–N: 1.97 to 2.32", "3 Ga–N: 1.96 to 2.25", "3 Ga–N: 1.93 to 2.09", "1 Mg–N: 2.06 to 2.23", "3 Mg–N: 2.04 to 2.09", "6 Ga–N: 1.92 to 1.94", "6 Ga–N: 1.97 to 1.98", "3 Ga–N: 1.94 to 1.94", "3 Ga–N: 1.95 to 1.95", "3 Ga–N: 1.97 to 1.96"], "structure": {"cell_ang": [[0.0, 0.0, 5.93], [6.295, 0.0, 0.0], [-3.148, 5.452, 0.0]], "atoms_ang": ["Ga 1.579 0.906 3.034", "N 0.000 1.817 2.362", "N 1.620 0.882 5.127", "Ga -1.563 4.550 -0.033", "Ga 0.000 3.640 3.034", "N -1.562 4.550 2.215", "N 0.000 3.688 5.127", "Ga 3.148 1.805 -0.033", "Ga 4.717 0.906 3.034", "N 3.148 1.804 2.215", "N 4.675 0.882 5.127", "Ga 1.563 4.550 -0.033", "Ga 3.148 3.635 2.879", "N 1.562 4.550 2.215", "N 3.148 3.635 5.202", "Mg 0.000 1.817 0.135"]}}, "gaps_there_on_HSE06's_mesh_eV": {"HSE06": 0.0, "r2SCAN": 0.0}, "notes_on_the_results": {"doubts": ["At the highest stress, r²SCAN has a state with moments of up to 0.19 μB that is 1.6 meV an atom lower. On the same structure its stress is about 32.3 GPa, against 32.3 without spin."]}, "run_times": ["r²SCAN relaxation of the crystal, in VASP, 2 runs (4 atoms): 76 to 266 s each on 16 vCPUs (AMD EPYC).", "r²SCAN relaxations of the crystal with its guest, in VASP (16 atoms): 1,522 s on 32 vCPUs (Intel Xeon).", "r²SCAN relaxation of the crystal, in VASP, 2 runs (16 atoms): 2,767 to 12,584 s each on 32 vCPUs (AMD EPYC, Intel Xeon).", "r²SCAN relaxations along the path, in VASP, 4 runs (16 atoms): 839 to 3,150 s each on 32 vCPUs (AMD EPYC, Intel Xeon).", "r²SCAN relaxations along the path, in VASP, 2 runs (4 atoms): 985 to 1,068 s each on 16 vCPUs (AMD EPYC).", "r²SCAN phonons and stiffness of the unstrained crystal, in VASP (32 atoms): 2,977 s on 32 vCPUs (AMD EPYC).", "r²SCAN phonons and stiffness of the strained crystal, in VASP (32 atoms): 2,369 s on 32 vCPUs (Intel Xeon).", "r²SCAN single point at the peak, and a trial of moments, in VASP (16 atoms): 886 s on 32 vCPUs (AMD EPYC).", "HSE06 single point at the peak, in VASP (16 atoms): 919 s on 32 vCPUs (AMD EPYC).", "r²SCAN single point at the peak, in VASP (16 atoms): 60 s on 32 vCPUs (Intel Xeon).", "PBEsol relaxation of the crystal, in VASP (16 atoms): 235 s on 32 vCPUs (AMD EPYC).", "PBEsol relaxations along the path, in VASP, 3 runs (16 atoms): 153 to 1,976 s each on 32 vCPUs (AMD EPYC).", "PBEsol relaxation of the crystal, in VASP (4 atoms): 56 s on 16 vCPUs (Intel Xeon).", "PBEsol relaxations along the path, in VASP (4 atoms): 428 s on 16 vCPUs (AMD EPYC).", "RPBE relaxation of the crystal, in VASP (16 atoms): 261 s on 32 vCPUs (AMD EPYC).", "RPBE relaxations along the path, in VASP, 2 runs (16 atoms): 246 to 1,727 s each on 32 vCPUs (AMD EPYC).", "RPBE relaxation of the crystal, in VASP (4 atoms): 56 s on 16 vCPUs (AMD EPYC).", "RPBE relaxations along the path, in VASP (4 atoms): 393 s on 16 vCPUs (AMD EPYC)."]}